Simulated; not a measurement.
{"material": "Fdd2 Au₂O₃(110) on R-3m KTbS₂(10-14)", "family": "junctions of semiconductors and insulators", "design": {"substrate": "KTbS2", "film": "Au2O3", "fit": 1}, "method": "One abrupt interface between two stoichiometric slabs in vacuum, at 0 K, with the film strained to the substrate. Indices are on the axes of each space group's standard setting. Each crystal was relaxed beforehand in r²SCAN+rVV10 in VASP. The learned potential PET-MAD ranked its faces and endings, and with D3 chose the arrangement, and but for magnetic metals and some other magnets set the film's thinning and inner displacements and each slab's far face, which DFT holds as they are. r²SCAN+rVV10 in our DFT code (PAW, 480 eV, dipole correction) relaxed up to 6 Å on each side of the interface, and the same atoms of each slab alone, for up to three pairs of endings. The values are those of the pair with the highest work of separation less the cost of its two cuts, which is the potential's less what the bare slabs gain in DFT. Band edges are those of the unstrained bulk crystals in HSE06, plus any spin–orbit shift from r²SCAN in VASP, lined up by the atoms' potentials in each slab's middle, and followed to the interface along any field there.", "check_against_measurements": {"summary": "The valence offsets were compared with published measurements on 103 pairs, whatever face was measured, and the conduction offsets on 40, many of them derived from measured gaps. They were 0.91 and 0.93 eV off (root mean square). Half of the valence offsets were within 0.38 eV, but 19 missed by over 1 eV, and the worst by 3.9 eV. Sorted afterwards, those with a face that is said to be made neutral by a partly filled plane, or with a warning of a field, did no better than predicting no change, and those with a gap of over 6 eV were about 1.2 eV off. The work and the dipole are unchecked. About a fifth of the library was added after this comparison: most of its magnets, ordered alloys and semimetals, every crystal of over 24 atoms, and those with Pr, Nd or a noble gas.", "properties": {"valence offset": {"bar": "missed, with a mean error in a change of 0.92 eV, against a bar of 0.35 and 1.76 for predicting no change", "least_change_taken_as_resolved": "0.95 eV"}, "conduction offset": {"bar": "missed, with a mean error in a change of 0.70 eV, against a bar of 0.35 and 1.42 for predicting no change", "least_change_taken_as_resolved": "0.95 eV"}}}, "known_limit": "Where our DFT code holds a lanthanide's 4f shell in the core, it uses pslibrary's PAW files with an added f projector. That projector was set by agreement with VASP, so a repeat in VASP isn't wholly independent. Our DFT code often warns that a k-mesh, which is shifted off Γ, lacks the crystal's symmetry. For 107 bulk crystals with that warning, the HSE06 gaps were within 0.1 eV of VASP's. Its effect on the slabs is untested.", "warnings": ["The 4f electrons of Tb are held in the core, as for a trivalent atom, by pslibrary's PAW files with an added f projector that was set by agreement with VASP.", "Nothing tests how far the two crystals would react in time, or whether this interface could be grown. Other faces, endings or oxygen contents can give very different values."], "caution": "Some of these results are doubtful; see the notes after them.", "substrate": {"formula": "KTbS2", "space_group": "R-3m", "lattice_lengths_A": [4.038, 4.038, 21.829], "face": "(10-14)", "cells_in_the_ending": 1, "outer_planes_before_relaxing": "KTbS, S at 0.4 Å, KTbS at 3.1 Å", "on_the_relaxed_bare_face": "each element's outermost atom lies at a depth of 0.0 Å for K, 0.0 Å for S and 0.4 Å for Tb", "hse06_gap_eV": 3.14, "r2scan_rvv10_gap_without_spin_orbit_coupling_eV": 2.6, "spin_orbit_coupling_included": true, "bare_ionisation_energy_eV": 5.37, "bare_electron_affinity_eV": 2.23}, "film": {"formula": "Au2O3", "space_group": "Fdd2", "lattice_lengths_A": [10.542, 12.862, 3.847], "face": "(110)", "cells_in_the_ending": 1, "outer_planes_before_relaxing": "O, Au at 0.7 Å, AuO₂ at 1.4 Å, AuO₂ at 2.7 Å (the cut goes through a plane of O₂, and leaves it partly filled, with O)", "on_the_relaxed_bare_face": "each element's outermost atom lies at a depth of 0.0 Å for O and 0.4 Å for Au", "note": "The lattice lengths are the unstrained crystal's, and the bare levels the strained film's.", "hse06_gap_eV": 2.5, "r2scan_rvv10_gap_without_spin_orbit_coupling_eV": 1.28, "spin_orbit_coupling_included": true, "bare_ionisation_energy_eV": 7.41, "bare_electron_affinity_eV": 4.91}, "fit": "1 cell of Au₂O₃(110) on 1 of KTbS₂(10-14), with [001] along [1-210], in 34.9 Å² and 88 atoms; the film is strained by +5.0% and +3.9% in the plane and −3.2% along its normal", "values": {"valence_offset_eV": -0.31, "conduction_offset_eV": -0.95, "work_of_separation_J_per_m2": 2.72, "shortest_distance_across_A": 2.25, "interface_dipole_eV": 1.73, "alignment": "staggered (type II), with the lower conduction edge in Au₂O₃ and the higher valence edge in KTbS₂"}, "standard_errors": {}, "definitions": {"valence_offset_eV": "The film's valence edge less the substrate's.", "conduction_offset_eV": "The film's conduction edge less the substrate's.", "work_of_separation_J_per_m2": "The energy to part the interface into two relaxed slabs, with the film still strained.", "shortest_distance_across_A": "The shortest distance between an atom of the substrate and one of the film.", "interface_dipole_eV": "How far joining raises the film's levels against the substrate's, from where a common vacuum level puts them."}, "search": ["the learned potential PET-MAD, with D3's dispersion, relaxed 32 placings, and has a work of separation of 2.82 J/m² for this one", "KTbS₂ ends, before relaxing and in one cell of its face, in KTbS, S at 0.4 Å, KTbS at 3.1 Å", "Au₂O₃ ends, before relaxing and in one cell of its face, in O, Au at 0.7 Å, AuO₂ at 1.4 Å, AuO₂ at 2.7 Å (the cut goes through a plane of O₂, and leaves it partly filled, with O)", "the potential has no spin, and was given Y in place of Tb"], "other_endings": [], "bonding": "shortest distance across 2.25 Å (O–Tb, the film's atom first); contacts within 1.17 times their covalent radii and 0.7 Å of both atoms' shortest: O–Tb 5.7 per nm² at 2.25–2.26 Å, Au–S 5.7 per nm² at 2.31–2.34 Å, O–K 8.6 per nm² at 2.59–3.01 Å", "structure": {"cell_A": [[4.038, 0.0, 0.0], [0.0, 8.642, 0.0], [0.0, 0.0, 56.0]], "symbols": "S K Tb S S K Tb S S K Tb S S K Tb S S K Tb S S K Tb S S K Tb S O Au O Au O O Au O Au O O Au O Au O O Au O Au O O Au O Au O O Au O Au O O Au O Au O O Au O Au O O Au O Au O O Au O Au O O Au O Au O O Au O Au O", "substrate_atoms": 28, "positions_from_the_learned_potential_A": [[2.02, 8.43, 6.74], [0.01, 5.93, 6.74], [4.04, 1.52, 7.12], [2.02, 3.44, 7.09], [0.0, 1.64, 9.76], [2.02, 7.82, 9.83], [2.02, 3.56, 9.83], [4.04, 5.41, 10.01], [2.02, 3.53, 12.61], [0.0, 1.09, 12.79], [0.0, 5.42, 12.79], [2.02, 7.3, 12.96], [4.04, 5.42, 15.55], [2.02, 2.98, 15.73], [2.02, 7.3, 15.73], [0.0, 0.54, 15.91], [2.02, 7.31, 18.5], [0.0, 4.87, 18.67], [0.0, 0.55, 18.67], [2.02, 2.43, 18.85], [0.01, 0.54, 21.39], [2.02, 6.75, 21.76], [2.03, 2.46, 21.56], [0.01, 4.29, 21.9], [2.07, 2.16, 24.15], [4.04, 8.38, 24.91], [0.07, 3.97, 24.93], [2.06, 5.87, 24.96], [2.45, 0.84, 49.26], [2.59, 2.61, 48.42], [1.79, 6.85, 48.21], [1.14, 0.06, 48.03], [0.56, 2.26, 48.04], [2.87, 4.19, 47.05], [3.21, 6.25, 46.93], [3.73, 8.17, 46.68], [0.21, 2.94, 46.13], [0.51, 5.77, 45.53], [1.4, 1.49, 45.5], [0.21, 0.08, 44.79], [3.82, 3.42, 44.25], [3.3, 5.37, 44.06], [2.83, 7.39, 44.05], [0.81, 0.76, 42.97], [1.28, 2.79, 42.96], [1.81, 4.75, 42.74], [2.24, 8.06, 42.24], [2.56, 2.35, 41.54], [3.44, 6.67, 41.53], [2.23, 5.27, 40.83], [1.8, 8.58, 40.33], [1.28, 1.89, 40.11], [0.81, 3.92, 40.11], [2.83, 5.93, 39.02], [3.3, 7.96, 39.01], [3.82, 1.27, 38.8], [0.22, 4.58, 38.29], [0.54, 7.52, 37.59], [1.42, 3.19, 37.58], [0.22, 1.8, 36.88], [3.82, 5.11, 36.38], [3.3, 7.06, 36.17], [2.83, 0.45, 36.16], [0.81, 2.46, 35.07], [1.28, 4.49, 35.07], [1.81, 6.44, 34.85], [2.24, 1.11, 34.35], [2.56, 4.04, 33.64], [3.44, 8.36, 33.64], [2.23, 6.97, 32.94], [1.8, 1.64, 32.44], [1.28, 3.59, 32.22], [0.81, 5.62, 32.21], [2.84, 7.65, 31.15], [3.32, 1.04, 31.15], [3.84, 2.98, 30.88], [0.22, 6.3, 30.41], [0.55, 0.55, 29.75], [1.34, 4.9, 29.59], [0.03, 3.57, 28.93], [3.8, 6.84, 28.53], [3.24, 0.1, 28.38], [2.65, 2.09, 28.41], [0.26, 4.48, 27.1], [1.15, 6.31, 27.07], [1.93, 8.15, 26.92], [2.2, 2.15, 26.44], [0.15, 2.06, 26.09]], "relaxed_positions_A": [[2.02, 8.43, 6.74], [0.01, 5.93, 6.74], [4.04, 1.52, 7.12], [2.02, 3.44, 7.09], [0.0, 1.64, 9.76], [2.02, 7.82, 9.83], [2.02, 3.56, 9.83], [4.04, 5.41, 10.01], [2.02, 3.53, 12.61], [0.0, 1.09, 12.79], [0.0, 5.42, 12.79], [2.02, 7.3, 12.96], [4.04, 5.42, 15.55], [2.02, 2.98, 15.73], [2.02, 7.3, 15.73], [0.0, 0.54, 15.91], [2.02, 7.31, 18.5], [0.0, 4.87, 18.67], [0.0, 0.55, 18.67], [2.02, 2.43, 18.85], [0.0, 0.56, 21.41], [2.02, 6.76, 21.74], [2.02, 2.47, 21.53], [0.0, 4.31, 21.92], [2.06, 2.18, 24.18], [4.05, 8.41, 24.89], [0.07, 3.99, 24.93], [2.07, 5.9, 24.99], [2.46, 0.85, 49.28], [2.59, 2.62, 48.43], [1.8, 6.86, 48.22], [1.15, 0.07, 48.04], [0.57, 2.26, 48.05], [2.88, 4.2, 47.07], [3.22, 6.25, 46.95], [3.74, 8.17, 46.69], [0.21, 2.94, 46.14], [0.51, 5.78, 45.54], [1.41, 1.5, 45.51], [0.22, 0.09, 44.8], [3.83, 3.42, 44.26], [3.31, 5.37, 44.07], [2.84, 7.4, 44.07], [0.82, 0.77, 42.98], [1.29, 2.8, 42.97], [1.81, 4.75, 42.76], [2.25, 8.06, 42.25], [2.57, 2.35, 41.55], [3.45, 6.67, 41.54], [2.24, 5.28, 40.85], [1.81, 8.59, 40.34], [1.29, 1.9, 40.13], [0.82, 3.93, 40.12], [2.84, 5.94, 39.03], [3.31, 7.97, 39.03], [3.83, 1.28, 38.81], [0.23, 4.59, 38.31], [0.55, 7.52, 37.6], [1.43, 3.2, 37.6], [0.22, 1.81, 36.9], [3.83, 5.11, 36.4], [3.31, 7.07, 36.18], [2.84, 0.45, 36.17], [0.82, 2.46, 35.09], [1.29, 4.5, 35.08], [1.81, 6.45, 34.86], [2.25, 1.12, 34.36], [2.57, 4.05, 33.66], [3.45, 8.37, 33.65], [2.24, 6.98, 32.95], [1.81, 1.64, 32.45], [1.29, 3.6, 32.23], [0.82, 5.62, 32.23], [2.85, 7.65, 31.17], [3.32, 1.05, 31.17], [3.86, 2.99, 30.89], [0.21, 6.29, 30.43], [0.54, 0.55, 29.77], [1.32, 4.9, 29.6], [0.04, 3.57, 28.95], [3.77, 6.81, 28.56], [3.23, 0.08, 28.41], [2.68, 2.08, 28.44], [0.3, 4.45, 27.11], [1.14, 6.32, 27.09], [1.89, 8.18, 26.98], [2.19, 2.15, 26.49], [0.12, 2.05, 26.09]], "largest_force_eV_per_A": 0.016}, "notes_on_the_results": {"warnings": ["Alone, the slab of Au₂O₃ has states deep in its gap, as a face that isn't fully reconstructed does. Its bare levels, the dipole and the work may therefore be far from a real surface's, and so may the line-up where the crystals hardly bond.", "Alone, the slab of Au₂O₃ has rearranged, moving an atom of O by 1.3 Å, much as in the joined cell. Its bare levels are that slab's, and the work is measured against it."]}, "run_times": ["structure search with the learned potential PET-MAD and D3 (88 atoms): 353 s on 16 vCPUs (AMD EPYC).", "r²SCAN+rVV10 potentials and edges of a bulk crystal in our DFT code, 2 runs (4 to 10 atoms): 4 to 10 s each on 16 vCPUs (AMD EPYC).", "HSE06 band edges of a bulk crystal in our DFT code (4 atoms): 38 s on 16 vCPUs (Intel Xeon).", "HSE06 band edges of a bulk crystal in our DFT code (10 atoms): 13 s on 16 vCPUs (AMD EPYC).", "r²SCAN+rVV10 relaxation of a slab in our DFT code, 3 runs (28 to 88 atoms): 44 to 182 s each on 16 vCPUs (AMD EPYC, Intel Xeon).", "r²SCAN+rVV10 single point of a slab in our DFT code, 3 runs (28 to 88 atoms): 28 to 154 s each on 16 vCPUs (AMD EPYC, Intel Xeon)."]}